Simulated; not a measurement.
{"formula": "CsLiLa2Te4", "space_group": "Cmcm", "property": "Bader charges", "method": {"name": "r²SCAN+rVV10, with Bader's analysis of the density", "program": "our DFT code", "known_error": "In our tests on over 100 crystals, our DFT code's and VASP's mean charges of an element differed by 0.01 e in the median, and by about 0.3 e at most, in perchlorates, where our DFT code's match a calculation with all the electrons."}, "notes": ["Sites are numbered by element in the order of the structure's list, and are given only where an element's atoms differ by 0.05 e or more.", "A Bader charge is not an oxidation state: in a salt it's usually smaller, and in an alloy it also counts how the atoms share the space.", "Our own script averages the atoms' charges, and gives any maximum of the density on a bond between two like atoms of a non-metal or metalloid to those atoms.", "The values leave out spin–orbit coupling.", "The remaining notes are on the crystal's structure and ground state.", "The gap in r²SCAN+rVV10 is typically 20 to 30% too narrow, by our tests.", "With spin–orbit coupling a gap in r²SCAN+rVV10 is usually too narrow, so it needn't be nearer the real one than the gap without."], "structure": {"cell": {"a": 4.695, "b": 15.762, "c": 16.165}, "sites": [["Cs", "4c", 0, 0.1086, 0.25], ["Li", "4c", 0, 0.8341, 0.25], ["La", "8f", 0, 0.3663, 0.0607], ["Te", "4a", 0, 0, 0], ["Te", "4c", 0, 0.4236, 0.25], ["Te", "8f", 0, 0.263, 0.6095]], "relaxed_in": "r²SCAN+rVV10", "starting_structure": "a guess, made by putting other elements into a known structure and scaling its cell"}, "values": {"mean_charges_e": {"Cs": 0.77, "Li": 0.87, "La": 1.76, "Te": -1.29}, "charges_of_unlike_sites_e": {"Te1": -1.27, "Te2": -1.36, "Te3": -1.26}, "mean_basin_volumes_Å3": {"Cs": 39.1, "Li": 3.9, "La": 24.1, "Te": 52.0}}, "ground_state": {"method": "r²SCAN+rVV10", "program": "our DFT code", "energy_above_hull_meV_per_atom": 1, "magnetic_order": "none"}, "run_times": {"this_property": ["Our DFT code, r²SCAN+rVV10 single point with Bader charges (16 atoms, 80 k-points): 43 s on 16 vCPUs (Intel Xeon)."]}}